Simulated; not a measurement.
{"series": "Ordered monolayers: R = phenyl; bare Pt(111); 5.00 molecules per nm²", "what_changes": "the head", "about": "These values are gathered from the members' own records, and the series may have further members that aren't given here. A pair of members is compared in the methods that have both. The methods disagree on it if two put it in opposite orders, each by more than any stated margin, and it's otherwise too close to tell if one is within that margin. Signs are counted likewise. A percentage is null where the mean size is within the margin. Agreement between methods doesn't show that they're right.", "quantities": [{"quantity": "the energy of the equation, per molecule, in eV", "methods_and_checks": ["Plane-wave PAW DFT in VASP 6.6.1, at 0 K with no vibrations. rev-vdW-DF2 relaxed the structures, and r²SCAN+rVV10, optB88-vdW and BEEF-vdW are single points on those. These calculations missed our marks against measured monolayers, as their changes of work function are off by 69 to 87%, mostly too negative, and their energies are unchecked. A second, harder search of 55 random layers found a packing over 0.1 eV lower for 3 of them, by up to 0.3 eV (16%). It moved their changes of work function, which depend strongly on the packing, by about 0.14 eV (12%) on average, and by up to 1.6 eV."], "members": [{"member": "R–COOH → RCOO* + ½ H₂", "rev-vdW-DF2": -0.62, "r²SCAN+rVV10": -0.82, "optB88-vdW": -0.84, "BEEF-vdW": -0.14}, {"member": "R–C≡CH → RCC* + ½ H₂", "note": "One of the face's Pt has moved by 1.3 Å under the layer, and the values include that change of the face.", "rev-vdW-DF2": -1.66, "r²SCAN+rVV10": -1.97, "optB88-vdW": -1.68, "BEEF-vdW": -1.0}, {"member": "R–NH₂ → RNH₂*", "note": "This layer is overcrowded: in rev-vdW-DF2 that of 3.75 per nm², at -1.44 eV a molecule, is lower even per area. Not every molecule has a bond to the face, going by distances.", "rev-vdW-DF2": -1.05, "r²SCAN+rVV10": -1.2, "optB88-vdW": -1.19, "BEEF-vdW": -0.53}, {"member": "R–OH → RO* + ½ H₂", "note": "This layer is overcrowded: in rev-vdW-DF2 that of 3.75 per nm², at -0.69 eV a molecule, is lower even per area.", "rev-vdW-DF2": -0.04, "r²SCAN+rVV10": -0.16, "optB88-vdW": -0.18, "BEEF-vdW": 0.53}, {"member": "R–PO(OH)₂ → RPO₃* + H₂", "rev-vdW-DF2": -0.22, "r²SCAN+rVV10": -0.47, "optB88-vdW": -0.43, "BEEF-vdW": 0.54}, {"member": "R–PO(OH)₂ → RPO₃H* + ½ H₂", "note": "One of the face's Pt has moved by 1.2 Å under the layer, and the values include that change of the face.", "rev-vdW-DF2": -1.15, "r²SCAN+rVV10": -1.45, "optB88-vdW": -1.43, "BEEF-vdW": -0.4}, {"member": "R–SH → RS* + ½ H₂", "rev-vdW-DF2": -1.52, "r²SCAN+rVV10": -1.68, "optB88-vdW": -1.57, "BEEF-vdW": -0.88}, {"member": "R–SO₃H → RSO₃* + ½ H₂", "note": "One of the face's Pt has moved by 1.2 Å under the layer, and the values include that change of the face.", "rev-vdW-DF2": -0.77, "r²SCAN+rVV10": -1.09, "optB88-vdW": -1.06, "BEEF-vdW": -0.16}], "agreement": {"margin": 0.1, "all methods": {"on_each_member's_sign": {"agree": 6, "disagree": 2}, "on_each_pair's_order": {"agree": 25, "disagree": 1, "too_close_to_tell": 2}}, "r²SCAN+rVV10 against rev-vdW-DF2": {"on_each_member's_sign": {"agree": 7, "disagree": 0, "too_close_to_tell": 1}, "on_each_pair's_order": {"agree": 27, "disagree": 0, "too_close_to_tell": 1}, "mean_difference": -0.226, "mean_absolute_difference_as_percent_of_the_mean_size": 25.7, "mean_absolute_difference_in_changes_between_members_as_percent_of_their_mean_size": 13.5}, "optB88-vdW against rev-vdW-DF2": {"on_each_member's_sign": {"agree": 7, "disagree": 0, "too_close_to_tell": 1}, "on_each_pair's_order": {"agree": 27, "disagree": 0, "too_close_to_tell": 1}, "mean_difference": -0.169, "mean_absolute_difference_as_percent_of_the_mean_size": 19.2, "mean_absolute_difference_in_changes_between_members_as_percent_of_their_mean_size": 17.0}, "BEEF-vdW against rev-vdW-DF2": {"on_each_member's_sign": {"agree": 6, "disagree": 1, "too_close_to_tell": 1}, "on_each_pair's_order": {"agree": 25, "disagree": 0, "too_close_to_tell": 3}, "mean_difference": 0.624, "mean_absolute_difference_as_percent_of_the_mean_size": 71.0, "mean_absolute_difference_in_changes_between_members_as_percent_of_their_mean_size": 17.3}}}, {"quantity": "the change of work function, in eV", "methods_and_checks": ["Plane-wave PAW DFT in VASP 6.6.1, at 0 K with no vibrations. rev-vdW-DF2 relaxed the structures, and r²SCAN+rVV10, optB88-vdW and BEEF-vdW are single points on those. These calculations missed our marks against measured monolayers, as their changes of work function are off by 69 to 87%, mostly too negative, and their energies are unchecked. A second, harder search of 55 random layers found a packing over 0.1 eV lower for 3 of them, by up to 0.3 eV (16%). It moved their changes of work function, which depend strongly on the packing, by about 0.14 eV (12%) on average, and by up to 1.6 eV."], "members": [{"member": "R–COOH → RCOO* + ½ H₂", "rev-vdW-DF2": -2.34, "r²SCAN+rVV10": -2.35, "optB88-vdW": -2.29, "BEEF-vdW": -2.18}, {"member": "R–C≡CH → RCC* + ½ H₂", "note": "One of the face's Pt has moved by 1.3 Å under the layer, and the values include that change of the face.", "rev-vdW-DF2": -2.53, "r²SCAN+rVV10": -2.56, "optB88-vdW": -2.5, "BEEF-vdW": -2.37}, {"member": "R–NH₂ → RNH₂*", "note": "This layer is overcrowded: in rev-vdW-DF2 that of 3.75 per nm², at -1.44 eV a molecule, is lower even per area. Not every molecule has a bond to the face, going by distances.", "rev-vdW-DF2": -2.11, "r²SCAN+rVV10": -2.12, "optB88-vdW": -2.09, "BEEF-vdW": -2.0}, {"member": "R–OH → RO* + ½ H₂", "note": "This layer is overcrowded: in rev-vdW-DF2 that of 3.75 per nm², at -0.69 eV a molecule, is lower even per area.", "rev-vdW-DF2": -1.7, "r²SCAN+rVV10": -1.64, "optB88-vdW": -1.65, "BEEF-vdW": -1.52}, {"member": "R–PO(OH)₂ → RPO₃* + H₂", "rev-vdW-DF2": -1.93, "r²SCAN+rVV10": -1.82, "optB88-vdW": -1.86, "BEEF-vdW": -1.71}, {"member": "R–PO(OH)₂ → RPO₃H* + ½ H₂", "note": "One of the face's Pt has moved by 1.2 Å under the layer, and the values include that change of the face.", "rev-vdW-DF2": -2.63, "r²SCAN+rVV10": -2.59, "optB88-vdW": -2.59, "BEEF-vdW": -2.43}, {"member": "R–SH → RS* + ½ H₂", "rev-vdW-DF2": -2.47, "r²SCAN+rVV10": -2.46, "optB88-vdW": -2.43, "BEEF-vdW": -2.28}, {"member": "R–SO₃H → RSO₃* + ½ H₂", "note": "One of the face's Pt has moved by 1.2 Å under the layer, and the values include that change of the face.", "rev-vdW-DF2": -2.97, "r²SCAN+rVV10": -2.96, "optB88-vdW": -2.93, "BEEF-vdW": -2.76}], "agreement": {"margin": 0.3, "all methods": {"on_each_member's_sign": {"agree": 8, "disagree": 0}, "on_each_pair's_order": {"agree": 18, "disagree": 0, "too_close_to_tell": 10}}, "r²SCAN+rVV10 against rev-vdW-DF2": {"on_each_member's_sign": {"agree": 8, "disagree": 0}, "on_each_pair's_order": {"agree": 19, "disagree": 0, "too_close_to_tell": 9}, "mean_difference": 0.0225, "mean_absolute_difference_as_percent_of_the_mean_size": 1.5, "mean_absolute_difference_in_changes_between_members_as_percent_of_their_mean_size": 10.7}, "optB88-vdW against rev-vdW-DF2": {"on_each_member's_sign": {"agree": 8, "disagree": 0}, "on_each_pair's_order": {"agree": 19, "disagree": 0, "too_close_to_tell": 9}, "mean_difference": 0.0425, "mean_absolute_difference_as_percent_of_the_mean_size": 1.8, "mean_absolute_difference_in_changes_between_members_as_percent_of_their_mean_size": 3.5}, "BEEF-vdW against rev-vdW-DF2": {"on_each_member's_sign": {"agree": 8, "disagree": 0}, "on_each_pair's_order": {"agree": 18, "disagree": 0, "too_close_to_tell": 10}, "mean_difference": 0.179, "mean_absolute_difference_as_percent_of_the_mean_size": 7.7, "mean_absolute_difference_in_changes_between_members_as_percent_of_their_mean_size": 8.3}}}]}